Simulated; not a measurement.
{"formula": "AcH2At", "space_group": "P-3m1", "property": "orbital make-up of the electronic states", "method": {"name": "r²SCAN+rVV10, with Löwdin's projections of the states", "program": "our DFT code", "known_error": "In our tests on 61 crystals, our DFT code and VASP agreed within 0.05 eV on a centre and 1 point on a share nine times in ten, but another choice of orbitals often changes a share by 10 to 60% of itself, and typically moves a centre by 0.1 eV, or by 0.3 for an early metal's d and 0.7 for a metal's p."}, "notes": ["Our DFT code projects the states on free atoms' orbitals, made orthogonal by Löwdin's method, and our own script averages over energy, so counts and shares are approximate.", "A shell's centre is the mean energy of the middle 80% of its filled states, over all its element's atoms, and its marks are the means around their 10% and 90% points. Its count includes its share of the bonds, so a formally empty shell has one too.", "Energies are from the valence-band top, and states are counted down to −12 eV, or −17 for Ac 6d and At 6p. A shell may have gaps between its marks, so its centre is a mean and needn't be a level. Weight in a distant band can pull a mark far out, and the centre too.", "The shares of the highest filled and the lowest empty state are means over any states that are degenerate with them. Those within 0.3 eV can differ, since a flatter band nearby can outweigh that state.", "The rest of the states lies in shells that aren't named, such as most elements' outer s, or in no orbital, as between the atoms. Most metals' empty p shells aren't projected on, so their neighbours' counts and shares take in part of that weight.", "The d shell of Ac is wide enough to take in part of the neighbours' states, so its weight in the filled states can be too high.", "The f shell of Ac is empty in the free atom, so its count is mixed in from other states, and its weight in the filled states depends much on the projection.", "r²SCAN puts the empty f levels of Ac too low, so their share of the lowest empty states can be too high.", "These states are calculated without spin–orbit coupling, which would split At 6p.", "The remaining notes are on the crystal's structure and ground state.", "Nearly all the compounds of At from which the hull is built are copies of like elements' compounds, so a missing competing phase is likelier than usual.", "Spin–orbit coupling, left out unless a result names it, is strong in At. In our r²SCAN tests it raised four astatides' formation energies by 0.2 eV per At atom, lowered KAtF₄'s by as much, and narrowed the astatides' gaps by up to 0.9 eV.", "The gap in r²SCAN+rVV10 is typically 20 to 30% too narrow, by our tests.", "With spin–orbit coupling a gap in r²SCAN+rVV10 is usually too narrow, so it needn't be nearer the real one than the gap without."], "values": {"filled_shells": {"Ac 6d": {"electrons_per_atom": 1.9, "centre_eV": -2.03, "lower_mark_eV": -7.3, "upper_mark_eV": -0.8}, "Ac 5f": {"electrons_per_atom": 0.4, "centre_eV": -1.42, "lower_mark_eV": -2.5, "upper_mark_eV": -0.5}, "H 1s": {"electrons_per_atom": 1.1, "centre_eV": -2.05, "lower_mark_eV": -3.5, "upper_mark_eV": -1.0}, "At 6p": {"electrons_per_atom": 5.1, "centre_eV": -1.25, "lower_mark_eV": -2.5, "upper_mark_eV": -0.4}}, "shares_within_0.3_eV_of_the_valence_band_top_percent": {"At 6p": 80, "Ac 6d": 9, "H 1s": 6, "Ac 5f": 5, "the rest": 1}, "shares_within_0.3_eV_of_the_conduction_band_bottom_percent": {"Ac 6d": 66, "Ac 5f": 17, "At 6p": 12, "H 1s": 1, "the rest": 3}, "shares_of_the_highest_filled_state_percent": {"At 6p": 66, "H 1s": 19, "Ac 5f": 10, "Ac 6d": 5, "the rest": 1}, "shares_of_the_lowest_empty_state_percent": {"Ac 6d": 69, "Ac 5f": 14, "At 6p": 12, "H 1s": 1, "the rest": 4}}, "structure": {"cell": {"a": 4.293, "c": 11.888}, "sites": [["Ac", "2d", "1/3", "2/3", 0.1499], ["H", "2c", 0, 0, 0.1328], ["H", "2d", "1/3", "2/3", 0.9372], ["At", "2d", "1/3", "2/3", 0.6474]], "relaxed_in": "r²SCAN+rVV10", "starting_structure": "a guess, made by putting other elements into another crystal's structure, with its cell estimated from like compounds, by learned potentials and a fit to DFT's volumes"}, "ground_state": {"method": "r²SCAN+rVV10", "program": "our DFT code", "energy_above_hull_meV_per_atom": 0, "magnetic_order": "none"}, "run_times": {"this_property": ["Our DFT code, r²SCAN+rVV10 single point with density of states (8 atoms, 147 k-points, 1,125-point k-mesh for the density of states): 15 s on 16 vCPUs (Intel Xeon)."]}}